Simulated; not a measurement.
{"property": "nucleation of a metal on a surface: a small cluster, flat against heaped", "metal": "Ta", "atoms": 4, "substrate": "bare β-Si₃N₄(0001)", "series": ["Ta clusters on bare β-Si₃N₄(0001), by the number of atoms", "Clusters of 4 atoms on bare β-Si₃N₄(0001), by the metal", "Clusters of 4 Ta atoms, by the substrate"], "slab": "The slab was cut from the bulk crystal, with five atomic planes. Its lowest layers are held at the bulk's places, and their cut bonds are capped with H. Its top was annealed with the learned potential PET-MAD-S 1.6, and r²SCAN+rVV10 then chose among several forms. Its cell has 123 atoms. This is the cleaved face, whose threefold Si and twofold N atoms have states in the gap. The crystal's own narrow channels run straight through the slab, to its held back. So a structure in which the slab's atoms have moved far can count some of that gain as binding.", "method": "Plane-wave PAW DFT, with a dipole correction, a 2×2 k-mesh and 0.03 eV of Gaussian smearing, from which the energies are extrapolated to none. r²SCAN+rVV10 (cutoff 510 eV) chose the structures. PBEsol (510 eV) and rev-vdW-DF2 (510 eV) relaxed those again wherever they give a value, with no wider search. All are on r²SCAN+rVV10's lattice. HSE06+D3(BJ) (510 eV) gives single points on r²SCAN+rVV10's structures. In the DFT code each final energy had a search for lower electronic states with collinear spins, which doesn't try every magnetic order. There is no spin–orbit, zero-point or thermal term, and no vibrations were calculated. The free atom is in each method's lowest state, which needn't be the real atom's.", "search": "The learned potentials PET-MAD-S v1.6.0 and PET-OMat-S v1.0.0 (with D3) and a third one relaxed 450 random, grown and altered starts, and any that split or came within 4.3 Å of its periodic image was dropped. r²SCAN+rVV10 at 450 eV on a 1×1 k-mesh shifted off Γ began to relax 15 of their low structures, and went on with 6, of which 4 had the full settings. A potential also chose some of the relaxations' steps, but every structure here ends on DFT's own forces (at most 0.06 eV/Å, or 0.08 in the other relaxed methods).", "definitions": "A cluster is heaped if an atom sits on top of others, or stands over 1.2 Å above one and clearly further from the slab, so an upright one counts. Any other is called flat, and can be tilted, puckered or even three-dimensional. Either may be a saddle. One under which a bond of the slab has parted counts apart, as reacted. Reactions, alloying and defects weren't searched for. But for their difference, the energies are of the lower of flat and heaped, and a positive binding is a gain.", "known_errors": "This method missed our own marks against measurements. In r²SCAN+rVV10, dimers' binding on metals had a median error of 47% (0.09 eV; always guessing the measured median gives 34%), too strong in 6 of 14, with the right sign in 10 of 11 changes over 0.1 eV. Lone atoms' binding, nearly all on metals, had a median error of 26% (0.53 eV; always guessing the measured median gives 15%), too strong in 21 of 26, with the right sign in 48 of 62 changes over 0.1 eV. Whether the flat cluster of six is the lower gave the observed wetting in 50 of 59 pairs, and wrongly said 'wets' in 9 and 'does not wet' in 0, while guessing that metals alone are wetted gets 50. No nitride, silica or passivated face was among these. A search of twice the effort from another seed, on 25 random pairs of this sort, ended over 0.1 eV lower for 8 of 129 structures and as much higher for 1 (by at most 1.2 eV, or 11% of that one's binding against free atoms). It found 6 forms that the first hadn't, and missed 3. With a denser mesh (and a metal one layer thicker) or a wider sheet, the binding per atom of 12 clusters of four against free atoms moved by at most 0.09 eV (2%). Heaped less flat moved by at most 0.11 eV (10% of its mean size), but for one case whose new search missed the lowest heap, by 2.0 eV.", "doubts": ["Some of these results are doubtful; see the notes after them."], "note": "Its heaped form reaches 1.4 Å deeper than the flat one, into the surface or a hollow of it, and so isn't a mound on top.", "energies_eV": {"heaped less flat, for the whole cluster (positive if flat is lower)": {"r²SCAN+rVV10": -0.4, "HSE06+D3(BJ)": -0.66}, "binding per atom, against lone adatoms": {"r²SCAN+rVV10": -0.68, "PBEsol": -0.61, "rev-vdW-DF2": -0.63, "HSE06+D3(BJ)": -0.5}, "binding of the last atom, against a lone adatom": {"r²SCAN+rVV10": -0.72, "PBEsol": -0.26, "rev-vdW-DF2": -0.59}, "energy per atom over the bulk metal": {"r²SCAN+rVV10": 0.64, "PBEsol": 0.59, "rev-vdW-DF2": 0.58}, "binding per atom, against free atoms": {"r²SCAN+rVV10": 7.66, "PBEsol": 8.34, "rev-vdW-DF2": 7.68, "HSE06+D3(BJ)": 7.72}, "binding against two clusters, of 2 and 2 atoms": {"r²SCAN+rVV10": 0.07, "PBEsol": 0.46, "rev-vdW-DF2": 0.17, "HSE06+D3(BJ)": 0.24}}, "agreement_on_the_sign": {"heaped less flat, for the whole cluster (positive if flat is lower)": "all 2 methods agree", "binding per atom, against lone adatoms": "all 4 methods agree"}, "changes_of_form": ["In PBEsol the flat cluster fell apart.", "In rev-vdW-DF2 the flat cluster fell apart."], "reacted_over_the_lowest_intact_in_r²SCAN+rVV10_eV": -0.05, "structures_in_r²SCAN+rVV10": {"surface_cell_ang": [[13.16, 0.0], [-6.58, 11.4]], "flat": {"shape": "planar", "raised_atoms": 0, "distances_between_neighbours_ang": [2.51, 3.03, 3.31], "each_atom's_nearest_in_the_slab_ang": ["N 2.17, N 2.19, N 2.33", "N 2.09, N 2.30", "N 1.96", "N 2.01, N 2.10"], "heights_over_the_clean_slab's_highest_atom_but_H_ang": [0.54, 0.62, 1.29, 0.6], "largest_move_of_a_slab_atom_but_H_ang": 0.59, "bader_charge_e": 4.52, "atoms'_Hirshfeld_moments_muB": [1.7, 0.6, 0.1, 1.3], "moment_of_the_cell_muB": 4.0, "highest_filled_and_lowest_empty_level_on_the_mesh_from_the_vacuum_eV": [-4.14, -3.68], "binding_within_the_cluster_lifted_off_and_frozen_eV": 6.31, "binding_of_that_frozen_cluster_to_the_slab_eV": 23.94, "distance_to_its_periodic_image_ang": 7.3, "atoms_from_its_middle_ang": ["Ta 2.98 2.52 -0.22", "Ta 1.54 -0.46 -0.14", "Ta -0.79 -1.10 0.53", "Ta -3.74 -0.96 -0.16"], "nearest_slab_atoms_ang": ["N -1.06 -2.11 -1.13", "N -3.47 0.81 -1.08", "N 1.35 1.38 -1.13", "N -5.15 -2.20 -1.09", "N 4.94 2.03 -1.04", "N 1.10 -1.01 -2.33", "N 3.09 4.71 -1.00", "N 2.91 -2.30 -0.94", "Si -6.06 -0.74 -0.97", "Si 4.22 0.45 -0.97", "Si 0.56 2.96 -0.91", "Si -1.70 0.91 -0.93", "Si 1.79 0.59 -2.60", "Si -2.34 -3.28 -0.87", "Si -0.63 -1.23 -2.52", "Si 2.07 -2.47 -2.42", "N 3.46 0.28 -2.57", "N -5.73 0.07 -2.51", "Si 4.66 5.13 -1.27", "Si -4.52 1.30 -2.40", "N 0.95 3.76 -2.47", "Si -4.84 -3.25 -2.40"]}, "heaped": {"shape": "three-dimensional", "raised_atoms": 3, "distances_between_neighbours_ang": [2.62, 2.62, 2.62, 2.78, 2.79, 2.79], "each_atom's_nearest_in_the_slab_ang": ["N 2.12", "N 2.29, N 2.29, N 2.29, N 2.43, N 2.43, N 2.43", "N 2.12", "N 2.12"], "heights_over_the_clean_slab's_highest_atom_but_H_ang": [1.48, -0.86, 1.48, 1.48], "largest_move_of_a_slab_atom_but_H_ang": 0.59, "bader_charge_e": 3.49, "atoms'_Hirshfeld_moments_muB": [-0.6, 0.2, -0.6, -0.6], "moment_of_the_cell_muB": -2.0, "highest_filled_and_lowest_empty_level_on_the_mesh_from_the_vacuum_eV": [-3.67, -3.18], "binding_within_the_cluster_lifted_off_and_frozen_eV": 14.91, "binding_of_that_frozen_cluster_to_the_slab_eV": 15.74, "distance_to_its_periodic_image_ang": 11.0, "atoms_from_its_middle_ang": ["Ta -0.75 -1.31 0.59", "Ta 0.00 0.00 -1.75", "Ta -0.76 1.31 0.59", "Ta 1.51 0.00 0.58"], "nearest_slab_atoms_ang": ["N 2.02 -0.95 -1.24", "N -1.83 -1.27 -1.24", "N -0.18 2.22 -1.23", "N 1.87 1.31 -2.59", "N -2.07 0.96 -2.59", "N 0.20 -2.27 -2.59", "Si -2.57 0.28 -0.88", "Si 1.53 2.09 -0.88", "Si 1.04 -2.37 -0.88", "Si 2.74 -0.21 -2.60", "Si -1.19 2.48 -2.60", "Si -1.55 -2.27 -2.60", "N -0.22 2.41 -4.06", "N 2.20 -1.01 -4.06", "N -1.97 -1.40 -4.06"]}, "reacted": {"shape": "three-dimensional", "distances_between_neighbours_ang": [2.83, 2.85, 2.92, 3.07], "each_atom's_nearest_in_the_slab_ang": ["N 1.81, N 1.96", "N 2.00", "N 1.94, N 2.06", "N 2.13, N 2.21, N 2.21"], "heights_over_the_clean_slab's_highest_atom_but_H_ang": [0.65, 1.36, 1.11, 0.51], "slab_bonds_parted": {"N–Si": 3, "Si–Si": 3}, "largest_move_of_a_slab_atom_but_H_ang": 1.43, "bader_charge_e": 4.76, "atoms'_Hirshfeld_moments_muB": [0.4, 0.4, 0.8, 0.9], "moment_of_the_cell_muB": 2.0, "highest_filled_and_lowest_empty_level_on_the_mesh_from_the_vacuum_eV": [-4.23, -3.53], "distance_to_its_periodic_image_ang": 7.4, "atoms_from_its_middle_ang": ["Ta 2.11 -2.50 -0.26", "Ta 0.78 0.17 0.45", "Ta -2.03 -0.10 0.20", "Ta -0.87 2.43 -0.39"], "nearest_slab_atoms_ang": ["N 3.63 -2.55 -1.25", "N -2.41 1.19 -1.19", "N 0.53 -2.95 -1.31", "N 1.66 0.84 -1.21", "N -2.03 -1.95 -0.70", "N -0.29 2.10 -2.50", "N 0.00 4.34 -1.11", "Si -0.37 -1.51 -1.11", "Si 2.61 -4.98 -1.08", "Si -2.06 1.86 -2.71", "Si -2.99 4.03 -1.03", "Si -4.55 0.16 -0.92", "Si 0.54 3.67 -2.60", "Si 3.35 0.35 -0.98", "N -2.70 3.42 -2.68", "N 2.16 -4.42 -2.71", "Si 0.77 0.69 -2.66", "Si 0.50 -4.00 -2.68", "Si 4.50 -1.92 -2.58"]}}, "states_in_HSE06+D3(BJ)": {"flat": {"moment_of_the_cell_muB": 4.0, "highest_filled_and_lowest_empty_level_on_the_mesh_from_the_vacuum_eV": [-4.21, -3.35]}, "heaped": {"moment_of_the_cell_muB": -2.0, "highest_filled_and_lowest_empty_level_on_the_mesh_from_the_vacuum_eV": [-3.8, -2.87]}, "clean slab": {"band_edges_from_the_vacuum_on_a_3x3_mesh_through_Gamma_eV": [-6.75, -3.02]}, "D3's_part_of_heaped_less_flat_which_can_jump_with_coordination_eV": -0.03}, "lone_adatom": {"binding_against_the_free_atom_eV": {"r²SCAN+rVV10": 8.34, "PBEsol": 8.95, "rev-vdW-DF2": 8.31, "HSE06+D3(BJ)": 8.21}, "in_r²SCAN+rVV10": {"each_atom's_nearest_in_the_slab_ang": ["N 2.03, N 2.03, N 2.17"], "heights_over_the_clean_slab's_highest_atom_but_H_ang": [0.36], "largest_move_of_a_slab_atom_but_H_ang": 0.53, "bader_charge_e": 1.85, "atoms'_Hirshfeld_moments_muB": [1.0], "moment_of_the_cell_muB": 1.0, "highest_filled_and_lowest_empty_level_on_the_mesh_from_the_vacuum_eV": [-5.38, -4.03]}}, "free_atom's_unpaired_electrons": {"r²SCAN+rVV10": 3.0, "PBEsol": 3.0, "rev-vdW-DF2": 3.0, "HSE06+D3(BJ)": 3.0}, "bulk_metal_cohesive_energy_eV": {"r²SCAN+rVV10": 8.3, "PBEsol": 8.93, "rev-vdW-DF2": 8.26}, "clean_slab_in_r²SCAN+rVV10": {"band_edges_from_the_vacuum_on_a_3x3_mesh_through_Gamma_eV": [-6.19, -3.34]}, "other_runs": "Those of the lone adatom, the clean slab and the other references are in this pair's record of two atoms, and each smaller cluster's in its own.", "notes_on_the_results": {"doubts": ["An atom of the heaped cluster lies 0.9 Å below the slab's highest atom but H, and so in the surface or a hollow of it.", "The lone adatom is only metastable. A separate search found one that stretches or opens a bond of the surface, and is more strongly bound by 0.45 eV in PBEsol (5% of its binding), 0.40 eV in r²SCAN+rVV10 (5% of its binding) and 0.40 eV in rev-vdW-DF2 (5% of its binding).", "With 3 and 4 Ta a reacted structure lies lower in r²SCAN+rVV10, so the intact ones that the energies use are only metastable."]}, "run_times": ["relaxations with a learned potential, and not DFT, 5 runs (127 atoms): 1 to 19 s each on one shared H100.", "search for a cluster's structures on the learned potential PET-MAD-S v1.6.0 (127 atoms): 1,014 s on 8 vCPUs (AMD EPYC).", "search for a cluster's structures on the learned potential PET-OMat-S v1.0.0 (127 atoms): 720 s on 8 vCPUs (AMD EPYC).", "r²SCAN+rVV10 points of a first look at a cluster, in the DFT code, 6 runs (127 atoms): 294 to 868 s each on 8 vCPUs (AMD EPYC, AMD EPYC 9755, Intel Xeon).", "r²SCAN+rVV10 points of a first look at a cluster (first steps chosen on PET-OMat-S v1.0.0, corrected to them), in the DFT code, 5 runs (127 atoms): 276 to 846 s each on 8 vCPUs (AMD EPYC, Intel Xeon).", "r²SCAN+rVV10 points of a first look at a cluster (first steps chosen on PET-MAD-S v1.6.0, corrected to them), in the DFT code, 4 runs (127 atoms): 215 to 596 s each on 8 vCPUs (AMD EPYC, Intel Xeon).", "r²SCAN+rVV10 points that relax a cluster, in the DFT code, 2 runs (127 atoms): 88 to 297 s each on 8 vCPUs (AMD EPYC 9755).", "r²SCAN+rVV10 points that relax a cluster (first steps chosen on PET-OMat-S v1.0.0, corrected to them), in the DFT code, 2 runs (127 atoms): 329 to 540 s each on 8 vCPUs (AMD EPYC 9755).", "r²SCAN+rVV10 points that relax a cluster (first steps chosen on PET-MAD-S v1.6.0, corrected to them), in the DFT code, 2 runs (127 atoms): 219 to 410 s each on 8 vCPUs (AMD EPYC 9755).", "r²SCAN+rVV10 points that relax a cluster, with the search for lower states, in the DFT code, 2 runs (127 atoms): 1,246 to 2,438 s each on 16 vCPUs (AMD EPYC 9755).", "r²SCAN+rVV10 points that relax a cluster, with the search for lower states (first steps chosen on PET-MAD-S v1.6.0, corrected to them), in the DFT code (127 atoms): 567 s on 16 vCPUs (Intel Xeon 6975P-C).", "r²SCAN+rVV10 points that relax a cluster, with the search for lower states (first steps chosen on PET-OMat-S v1.0.0, corrected to them), in the DFT code (127 atoms): 971 s on 16 vCPUs (Intel Xeon 6975P-C).", "PBEsol points that relax a cluster, with the search for lower states, in the DFT code, 2 runs (127 atoms): 807 to 816 s each on 16 vCPUs (Intel Xeon).", "rev-vdW-DF2 points that relax a cluster, with the search for lower states, in the DFT code, 2 runs (127 atoms): 685 to 852 s each on 16 vCPUs (AMD EPYC, Intel Xeon).", "HSE06+D3(BJ) single point of a cluster on its slab, with the search for lower states, in the DFT code, 2 runs (127 atoms): 103 to 139 s each on one H100.", "r²SCAN+rVV10 single points of a cluster lifted off its slab, with the search for lower states, in the DFT code, 2 runs (4 atoms): 202 to 1,962 s each on 8 vCPUs (AMD EPYC, Intel Xeon)."]}